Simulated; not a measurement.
{"material": "R-3c LaAlO₃(0001) on P6₃/mmc K₃Sb(0001)", "family": "junctions of semiconductors and insulators", "design": {"substrate": "K3Sb", "film": "LaAlO3", "fit": 1}, "method": "One abrupt interface between two stoichiometric slabs in vacuum, at 0 K, with the film strained to the substrate. Indices are on the axes of each space group's standard setting. Each crystal was relaxed beforehand in r²SCAN+rVV10 in VASP. The learned potential PET-MAD ranked its faces and endings, and with D3 chose the arrangement, and but for magnetic metals and some other magnets set the film's thinning and inner displacements and each slab's far face, which DFT holds as they are. r²SCAN+rVV10 in our DFT code (PAW, 480 eV, dipole correction) relaxed up to 6 Å on each side of the interface, and the same atoms of each slab alone, for up to three pairs of endings. The values are those of the pair with the highest work of separation less the cost of its two cuts, which is the potential's less what the bare slabs gain in DFT. Band edges are those of the unstrained bulk crystals in HSE06, plus any spin–orbit shift from r²SCAN in VASP, lined up by the atoms' potentials in each slab's middle, and followed to the interface along any field there.", "check_against_measurements": {"summary": "The valence offsets were compared with published measurements on 103 pairs, whatever face was measured, and the conduction offsets on 40, many of them derived from measured gaps. They were 0.91 and 0.93 eV off (root mean square). Half of the valence offsets were within 0.38 eV, but 19 missed by over 1 eV, and the worst by 3.9 eV. Sorted afterwards, those with a face that is said to be made neutral by a partly filled plane, or with a warning of a field, did no better than predicting no change, and those with a gap of over 6 eV were about 1.2 eV off. The work and the dipole are unchecked. About a fifth of the library was added after this comparison: most of its magnets, ordered alloys and semimetals, every crystal of over 24 atoms, and those with Pr, Nd or a noble gas.", "properties": {"valence offset": {"bar": "missed, with a mean error in a change of 0.92 eV, against a bar of 0.35 and 1.76 for predicting no change", "least_change_taken_as_resolved": "0.95 eV"}, "conduction offset": {"bar": "missed, with a mean error in a change of 0.70 eV, against a bar of 0.35 and 1.42 for predicting no change", "least_change_taken_as_resolved": "0.95 eV"}}}, "warnings": ["Nothing tests how far the two crystals would react in time, or whether this interface could be grown. Other faces, endings or oxygen contents can give very different values."], "caution": "Some of these results are doubtful; see the notes after them.", "substrate": {"formula": "K3Sb", "space_group": "P6_3/mmc", "lattice_lengths_A": [6.03, 6.03, 10.693], "face": "(0001)", "cells_in_the_ending": 1, "outer_planes_before_relaxing": "K, KSb at 1.8 Å", "on_the_relaxed_bare_face": "each element's outermost atom lies at a depth of 0.0 Å for K and 1.7 Å for Sb", "hse06_gap_eV": 0.87, "r2scan_rvv10_gap_without_spin_orbit_coupling_eV": 0.79, "spin_orbit_coupling_included": true, "bare_ionisation_energy_eV": 2.62, "bare_electron_affinity_eV": 1.75}, "film": {"formula": "LaAlO3", "space_group": "R-3c", "lattice_lengths_A": [5.35, 5.35, 13.066], "face": "(0001)", "cells_in_the_ending": 2, "outer_planes_before_relaxing": "LaO₃, Al₂ at 1.1 Å, La₂O₆ at 2.2 Å", "on_the_relaxed_bare_face": "each element's outermost atom lies at a depth of 0.0 Å for O, 0.2 Å for La and 1.5 Å for Al", "note": "The lattice lengths are the unstrained crystal's, and the bare levels the strained film's.", "hse06_gap_eV": 5.24, "r2scan_rvv10_gap_without_spin_orbit_coupling_eV": 4.34, "spin_orbit_coupling_included": true, "bare_ionisation_energy_eV": 6.88, "bare_electron_affinity_eV": 1.64}, "fit": "4 cells of LaAlO₃(0001) on 3 of K₃Sb(0001), with [2-1-10] along [1-100], in 94.5 Å² and 240 atoms; the film is strained by −2.4% and −2.4% in the plane and +1.1% along its normal", "values": {"valence_offset_eV": -4.05, "conduction_offset_eV": 0.33, "work_of_separation_J_per_m2": 0.73, "shortest_distance_across_A": 2.71, "interface_dipole_eV": 0.22, "alignment": "straddling (type I), with the lower conduction edge in K₃Sb and the higher valence edge in K₃Sb"}, "standard_errors": {}, "definitions": {"valence_offset_eV": "The film's valence edge less the substrate's.", "conduction_offset_eV": "The film's conduction edge less the substrate's.", "work_of_separation_J_per_m2": "The energy to part the interface into two relaxed slabs, with the film still strained.", "shortest_distance_across_A": "The shortest distance between an atom of the substrate and one of the film.", "interface_dipole_eV": "How far joining raises the film's levels against the substrate's, from where a common vacuum level puts them."}, "search": ["the learned potential PET-MAD, with D3's dispersion, relaxed 32 placings, and has a work of separation of 0.88 J/m² for this one", "K₃Sb ends, before relaxing and in one cell of its face, in K, KSb at 1.8 Å", "LaAlO₃(0001) is made neutral by a partly filled outer plane, and ends, before relaxing and in 2 cells of its face, in LaO₃, Al₂ at 1.1 Å, La₂O₆ at 2.2 Å"], "other_endings": [], "bonding": "shortest distance across 2.71 Å (O–K, the film's atom first); contacts within 1.17 times their covalent radii and 0.7 Å of both atoms' shortest: O–K 9.5 per nm² at 2.71–3.03 Å, La–Sb 2.1 per nm² at 3.26–3.28 Å, Al–K 2.1 per nm² at 3.30–3.34 Å, La–K 2.1 per nm² at 3.65–3.87 Å", "structure": {"cell_A": [[0.0, 10.444, 0.0], [-9.045, -5.222, 0.0], [0.0, 0.0, 60.48]], "symbols": "K K Sb K K K Sb K K K Sb K K K Sb K K K Sb K K K Sb K K K Sb K K K Sb K K K Sb K K K Sb K K K Sb K K K Sb K K K Sb K K K Sb K K K Sb K La O O O Al Al La O O O La O O O Al Al La O O O La O O O Al Al La O O O La O O O Al Al La O O O La O O O Al Al La O O O La O O O Al Al La O O O La O O O Al Al La O O O La O O O Al Al La O O O La O O O Al Al O O La O La O O O Al Al La O O O La O O O Al Al La O O O La O O O Al Al La O O O La O O O Al Al La O O O La O O O Al Al La O O O La O O O Al Al La O O O La O O O Al Al La O O O La O O O Al Al La O O O La O O O Al Al O O La O", "substrate_atoms": 60, "positions_from_the_learned_potential_A": [[-6.03, 3.48, 6.91], [-6.03, -0.0, 8.7], [-3.01, 1.75, 8.64], [-6.04, 3.48, 10.48], [-3.02, 1.74, 12.25], [-6.03, 0.0, 14.04], [-6.03, 3.48, 14.04], [-3.02, 1.74, 15.82], [-6.03, 3.48, 17.6], [-6.03, 0.0, 19.39], [-3.02, 1.74, 19.39], [-6.03, 3.48, 21.17], [-3.02, 1.74, 22.95], [-6.03, 0.0, 24.73], [-6.03, 3.48, 24.73], [-3.02, 1.74, 26.52], [-5.98, 3.5, 28.45], [-5.79, -0.13, 30.54], [-2.97, 1.78, 29.86], [-5.16, 3.48, 31.98], [-9.04, -1.74, 6.91], [-9.04, 5.22, 8.7], [-6.02, -3.48, 8.64], [-0.01, 3.48, 10.48], [-6.03, -3.48, 12.25], [0.0, 0.0, 14.04], [0.0, 3.48, 14.04], [-6.03, -3.48, 15.82], [0.0, 3.48, 17.6], [0.0, 0.0, 19.39], [-6.03, -3.48, 19.39], [0.0, 3.48, 21.17], [-6.03, -3.48, 22.95], [0.0, 0.0, 24.73], [0.0, 3.48, 24.73], [-6.03, -3.48, 26.52], [-0.05, 3.48, 28.29], [-0.14, 10.25, 30.43], [-6.34, -3.5, 30.0], [-0.53, 3.71, 31.56], [-3.01, 8.7, 6.91], [-3.01, 5.22, 8.7], [-9.04, 1.75, 8.64], [-3.02, -1.75, 10.48], [0.0, 6.96, 12.25], [-3.02, 5.22, 14.04], [-3.02, 8.7, 14.04], [0.0, 6.96, 15.82], [-3.02, 8.7, 17.6], [-3.02, 5.22, 19.39], [0.0, 6.96, 19.39], [-3.02, 8.7, 21.17], [0.0, 6.96, 22.95], [-3.02, 5.22, 24.73], [-3.02, 8.7, 24.73], [0.0, 6.96, 26.52], [-3.05, -1.72, 28.41], [-3.18, 6.0, 31.14], [-8.82, 1.68, 30.18], [-2.88, -0.79, 32.75], [-3.08, 3.71, 53.32], [-0.96, 4.72, 52.98], [-3.01, 6.55, 53.13], [-5.31, 3.91, 53.57], [-5.96, -1.39, 52.01], [-1.55, 6.21, 52.09], [-9.03, -1.39, 51.09], [-4.43, -1.5, 51.09], [-2.09, 7.85, 51.16], [-2.36, 5.24, 50.83], [-4.46, 6.42, 51.02], [-0.03, 1.2, 51.09], [-6.66, 5.16, 51.13], [-6.8, -2.66, 51.16], [-2.96, -1.44, 49.94], [-7.52, -4.01, 50.09], [-6.03, 3.8, 48.83], [-1.48, 3.82, 48.84], [-3.85, 4.98, 48.8], [-3.66, 7.61, 48.94], [-1.43, 6.42, 48.86], [-6.0, 6.48, 48.91], [-8.28, -2.77, 48.87], [-8.21, 5.07, 48.92], [-9.01, -1.43, 47.79], [-4.49, 6.39, 47.78], [-2.98, -1.42, 46.68], [-7.5, -1.48, 46.68], [-5.19, -2.7, 46.68], [-5.29, 5.14, 46.68], [-7.5, -4.03, 46.68], [-2.98, 6.36, 46.68], [-0.67, 5.14, 46.68], [-0.77, 7.75, 46.68], [-5.99, -1.42, 45.58], [-1.47, 6.41, 45.58], [-9.01, 3.8, 44.48], [-4.48, 3.86, 44.48], [-6.8, 5.08, 44.48], [-6.7, -2.75, 44.48], [-4.49, 6.42, 44.48], [-9.01, -3.97, 44.48], [-2.27, 7.69, 44.48], [-2.17, 5.08, 44.48], [-2.98, -1.42, 43.38], [-7.5, -4.03, 43.38], [-6.0, -1.42, 42.28], [-1.47, 8.97, 42.28], [-8.2, -2.7, 42.27], [-8.3, 5.14, 42.28], [-1.47, 6.42, 42.28], [-5.99, 6.36, 42.28], [-3.68, 5.14, 42.27], [-3.78, 7.75, 42.28], [-9.01, -1.42, 41.18], [-4.49, 6.41, 41.18], [-2.98, -1.42, 40.08], [-7.5, 3.86, 40.08], [-0.77, 5.08, 40.08], [-0.67, 7.69, 40.08], [-7.5, -4.03, 40.08], [-2.98, 6.47, 40.08], [-5.29, -2.75, 40.08], [-5.19, 5.08, 40.08], [-6.0, -1.4, 38.98], [-1.47, 6.42, 38.98], [-0.0, 3.8, 37.93], [-4.49, -1.46, 37.79], [-2.22, 7.75, 37.84], [-2.26, 5.12, 37.87], [-4.45, 6.41, 37.97], [-9.0, -4.04, 37.92], [-6.61, 5.22, 37.92], [-6.78, -2.63, 37.81], [-2.96, 3.76, 36.7], [-7.51, -4.01, 36.8], [-6.03, 3.81, 35.79], [-1.41, 3.77, 35.71], [-3.79, 5.08, 35.74], [-3.67, 7.69, 35.5], [-1.44, 6.37, 35.72], [-6.06, 6.5, 35.58], [-8.37, -2.84, 35.62], [-8.16, 4.98, 35.95], [-8.93, -1.28, 34.72], [-4.48, 6.34, 34.79], [-7.54, -1.58, 33.57], [-4.88, 6.0, 33.19], [-7.23, -3.97, 33.2], [-0.6, 5.34, 33.75], [-3.08, -1.51, 53.32], [-0.96, -0.5, 52.98], [-3.01, 1.32, 53.13], [-5.31, -1.31, 53.57], [-5.96, 3.83, 52.01], [-1.55, 0.99, 52.09], [-9.03, 3.83, 51.09], [-4.43, 3.72, 51.09], [-2.09, 2.63, 51.16], [-2.36, 0.02, 50.83], [-4.46, 1.19, 51.02], [-0.03, 6.42, 51.09], [-6.66, -0.06, 51.13], [-6.8, 2.56, 51.16], [-2.96, 3.78, 49.94], [-7.52, 1.21, 50.09], [-6.03, -1.42, 48.83], [-1.48, 9.05, 48.84], [-3.85, -0.24, 48.8], [-3.66, 2.39, 48.94], [-1.43, 1.19, 48.86], [-6.0, 1.25, 48.91], [-8.28, 2.46, 48.87], [-8.21, -0.15, 48.92], [-9.01, 3.79, 47.79], [-4.49, 1.17, 47.78], [-2.98, 3.8, 46.68], [-7.5, 3.74, 46.68], [-5.19, 2.52, 46.68], [-5.29, -0.09, 46.68], [-7.5, 1.19, 46.68], [-2.98, 1.13, 46.68], [-0.67, -0.09, 46.68], [-0.77, 2.53, 46.68], [-5.99, 3.8, 45.58], [-1.47, 1.19, 45.58], [-9.01, -1.42, 44.48], [-4.48, -1.36, 44.48], [-6.8, -0.14, 44.48], [-6.7, 2.47, 44.48], [-4.49, 1.19, 44.48], [-9.01, 1.25, 44.48], [-2.27, 2.47, 44.48], [-2.17, -0.14, 44.48], [-2.98, 3.8, 43.38], [-7.5, 1.19, 43.38], [-6.0, 3.8, 42.28], [-1.47, 3.74, 42.28], [-8.2, 2.52, 42.27], [-8.3, -0.09, 42.28], [-1.47, 1.19, 42.28], [-5.99, 1.13, 42.28], [-3.68, -0.09, 42.27], [-3.78, 2.53, 42.28], [-9.01, 3.8, 41.18], [-4.49, 1.19, 41.18], [-2.98, 3.8, 40.08], [-7.5, -1.36, 40.08], [-0.77, -0.14, 40.08], [-0.67, 2.47, 40.08], [-7.5, 1.19, 40.08], [-2.98, 1.25, 40.08], [-5.29, 2.47, 40.08], [-5.19, -0.14, 40.08], [-5.99, 3.82, 38.99], [-1.47, 1.2, 38.98], [-0.02, 9.04, 37.92], [-4.48, 3.71, 37.86], [-2.21, 2.5, 37.87], [-2.26, -0.08, 37.79], [-4.47, 1.19, 37.96], [-9.03, 1.19, 37.88], [-6.67, -0.01, 37.95], [-6.84, 2.61, 37.83], [-2.95, -1.43, 36.62], [-7.52, 1.22, 36.81], [-6.04, -1.41, 35.76], [-1.41, 9.02, 35.57], [-3.77, -0.17, 35.5], [-3.69, 2.47, 35.53], [-1.41, 1.18, 35.7], [-6.02, 1.26, 35.75], [-8.38, 2.36, 35.49], [-8.13, -0.23, 35.89], [-8.87, 4.03, 34.63], [-4.58, 1.18, 34.76], [-7.32, 3.77, 33.64], [-5.22, 1.0, 33.18], [-7.63, 1.26, 33.32], [-0.43, 0.23, 33.64]], "relaxed_positions_A": [[-6.03, 3.48, 6.91], [-6.03, -0.0, 8.7], [-3.01, 1.75, 8.64], [-6.04, 3.48, 10.48], [-3.02, 1.74, 12.25], [-6.03, 0.0, 14.04], [-6.03, 3.48, 14.04], [-3.02, 1.74, 15.82], [-6.03, 3.48, 17.6], [-6.03, 0.0, 19.39], [-3.02, 1.74, 19.39], [-6.03, 3.48, 21.17], [-3.02, 1.74, 22.95], [-6.03, 0.0, 24.73], [-6.03, 3.48, 24.73], [-3.02, 1.74, 26.52], [-5.9, 3.52, 28.36], [-5.76, -0.1, 30.44], [-2.9, 1.86, 29.89], [-5.19, 3.48, 31.9], [-9.04, -1.74, 6.91], [-9.04, 5.22, 8.7], [-6.02, -3.48, 8.64], [-0.01, 3.48, 10.48], [-6.03, -3.48, 12.25], [0.0, 0.0, 14.04], [0.0, 3.48, 14.04], [-6.03, -3.48, 15.82], [0.0, 3.48, 17.6], [0.0, 0.0, 19.39], [-6.03, -3.48, 19.39], [0.0, 3.48, 21.17], [-6.03, -3.48, 22.95], [0.0, 0.0, 24.73], [0.0, 3.48, 24.73], [-6.03, -3.48, 26.52], [-0.05, 3.52, 28.22], [-0.12, 10.29, 29.99], [-6.35, -3.49, 29.99], [-0.44, 3.72, 31.51], [-3.01, 8.7, 6.91], [-3.01, 5.22, 8.7], [-9.04, 1.75, 8.64], [-3.02, -1.75, 10.48], [0.0, 6.96, 12.25], [-3.02, 5.22, 14.04], [-3.02, 8.7, 14.04], [0.0, 6.96, 15.82], [-3.02, 8.7, 17.6], [-3.02, 5.22, 19.39], [0.0, 6.96, 19.39], [-3.02, 8.7, 21.17], [0.0, 6.96, 22.95], [-3.02, 5.22, 24.73], [-3.02, 8.7, 24.73], [0.0, 6.96, 26.52], [-3.09, -1.77, 28.33], [-3.17, 6.0, 31.17], [-8.8, 1.72, 30.24], [-2.78, -0.52, 32.55], [-3.09, 3.7, 53.37], [-0.97, 4.7, 53.03], [-3.02, 6.53, 53.18], [-5.32, 3.89, 53.62], [-5.97, -1.41, 52.06], [-1.56, 6.19, 52.14], [-9.04, -1.41, 51.14], [-4.44, -1.52, 51.14], [-2.1, 7.83, 51.21], [-2.37, 5.22, 50.88], [-4.47, 6.4, 51.07], [-0.04, 1.18, 51.14], [-6.67, 5.15, 51.18], [-6.81, -2.68, 51.21], [-2.97, -1.46, 49.99], [-7.53, -4.03, 50.14], [-6.04, 3.78, 48.88], [-1.49, 3.8, 48.89], [-3.85, 4.97, 48.85], [-3.67, 7.59, 48.99], [-1.44, 6.4, 48.91], [-6.01, 6.46, 48.96], [-8.28, -2.79, 48.92], [-8.22, 5.05, 48.97], [-9.02, -1.45, 47.84], [-4.5, 6.38, 47.83], [-2.99, -1.44, 46.73], [-7.51, -1.5, 46.73], [-5.2, -2.72, 46.73], [-5.3, 5.12, 46.73], [-7.51, -4.05, 46.73], [-2.99, 6.34, 46.73], [-0.67, 5.12, 46.73], [-0.78, 7.73, 46.73], [-6.0, -1.44, 45.63], [-1.48, 6.4, 45.63], [-9.02, 3.79, 44.53], [-4.49, 3.84, 44.53], [-6.81, 5.06, 44.53], [-6.7, -2.77, 44.53], [-4.5, 6.4, 44.53], [-9.02, -3.99, 44.53], [-2.28, 7.67, 44.53], [-2.18, 5.06, 44.53], [-2.99, -1.44, 43.43], [-7.51, -4.05, 43.43], [-6.0, -1.44, 42.33], [-1.48, 8.95, 42.33], [-8.21, -2.72, 42.32], [-8.31, 5.12, 42.33], [-1.48, 6.4, 42.33], [-6.0, 6.34, 42.33], [-3.69, 5.12, 42.32], [-3.79, 7.73, 42.33], [-9.02, -1.44, 41.23], [-4.49, 6.4, 41.23], [-2.99, -1.44, 40.13], [-7.51, 3.84, 40.13], [-0.78, 5.06, 40.13], [-0.67, 7.67, 40.13], [-7.51, -4.05, 40.13], [-2.99, 6.45, 40.13], [-5.3, -2.77, 40.13], [-5.2, 5.06, 40.13], [-6.0, -1.41, 39.01], [-1.48, 6.4, 39.01], [-0.0, 3.77, 37.94], [-4.49, -1.47, 37.84], [-2.23, 7.74, 37.9], [-2.27, 5.11, 37.91], [-4.46, 6.41, 37.97], [-8.99, -4.08, 37.99], [-6.6, 5.23, 37.97], [-6.8, -2.63, 37.85], [-2.97, 3.75, 36.74], [-7.52, -4.02, 36.84], [-6.04, 3.79, 35.77], [-1.43, 3.78, 35.74], [-3.83, 5.06, 35.8], [-3.68, 7.65, 35.56], [-1.45, 6.36, 35.71], [-6.07, 6.5, 35.63], [-8.42, -2.83, 35.74], [-8.16, 4.95, 36.01], [-8.93, -1.3, 34.75], [-4.51, 6.31, 34.82], [-7.5, -1.64, 33.66], [-4.93, 5.91, 33.24], [-7.24, -4.05, 33.08], [-0.56, 5.32, 33.79], [-3.09, -1.53, 53.37], [-0.97, -0.52, 53.03], [-3.02, 1.3, 53.18], [-5.32, -1.33, 53.62], [-5.97, 3.81, 52.06], [-1.56, 0.97, 52.14], [-9.04, 3.81, 51.14], [-4.44, 3.7, 51.14], [-2.1, 2.61, 51.21], [-2.37, 0.0, 50.88], [-4.47, 1.17, 51.07], [-0.04, 6.4, 51.14], [-6.67, -0.08, 51.18], [-6.81, 2.54, 51.21], [-2.97, 3.76, 49.99], [-7.53, 1.19, 50.14], [-6.04, -1.44, 48.88], [-1.49, 9.03, 48.89], [-3.85, -0.26, 48.85], [-3.67, 2.37, 48.99], [-1.44, 1.18, 48.91], [-6.01, 1.23, 48.96], [-8.28, 2.44, 48.92], [-8.22, -0.17, 48.97], [-9.02, 3.78, 47.84], [-4.5, 1.15, 47.83], [-2.99, 3.79, 46.73], [-7.51, 3.73, 46.73], [-5.2, 2.51, 46.73], [-5.3, -0.1, 46.73], [-7.51, 1.17, 46.73], [-2.99, 1.12, 46.73], [-0.67, -0.11, 46.73], [-0.78, 2.51, 46.73], [-6.0, 3.78, 45.63], [-1.48, 1.17, 45.63], [-9.02, -1.44, 44.53], [-4.49, -1.38, 44.53], [-6.81, -0.16, 44.53], [-6.7, 2.45, 44.53], [-4.5, 1.17, 44.53], [-9.02, 1.23, 44.53], [-2.28, 2.45, 44.53], [-2.18, -0.16, 44.53], [-2.99, 3.78, 43.43], [-7.51, 1.17, 43.43], [-6.0, 3.79, 42.33], [-1.48, 3.73, 42.33], [-8.21, 2.51, 42.32], [-8.31, -0.1, 42.33], [-1.48, 1.17, 42.33], [-6.0, 1.12, 42.33], [-3.69, -0.11, 42.32], [-3.79, 2.51, 42.33], [-9.02, 3.78, 41.23], [-4.49, 1.17, 41.23], [-2.99, 3.79, 40.13], [-7.51, -1.38, 40.13], [-0.78, -0.16, 40.13], [-0.67, 2.45, 40.13], [-7.51, 1.17, 40.13], [-2.99, 1.23, 40.13], [-5.3, 2.45, 40.13], [-5.2, -0.16, 40.13], [-6.0, 3.8, 39.02], [-1.48, 1.18, 39.01], [-0.03, 9.01, 37.94], [-4.48, 3.68, 37.91], [-2.21, 2.5, 37.92], [-2.27, -0.09, 37.84], [-4.47, 1.17, 37.96], [-9.03, 1.17, 37.92], [-6.68, 0.01, 38.02], [-6.87, 2.62, 37.85], [-2.97, -1.44, 36.66], [-7.53, 1.2, 36.84], [-6.05, -1.44, 35.72], [-1.41, 9.01, 35.64], [-3.79, -0.19, 35.55], [-3.7, 2.44, 35.59], [-1.43, 1.17, 35.69], [-6.01, 1.25, 35.8], [-8.39, 2.34, 35.52], [-8.13, -0.25, 35.95], [-8.88, 4.02, 34.68], [-4.59, 1.16, 34.79], [-7.31, 3.77, 33.71], [-5.24, 1.0, 33.21], [-7.62, 1.27, 33.26], [-0.43, 0.23, 33.72]], "largest_force_eV_per_A": 0.079}, "notes_on_the_results": {"warnings": ["LaAlO₃'s bare levels, and so the dipole, are those of its partly filled plane, and may be far from a real surface's. So may the line-up, where the crystals hardly bond.", "The joined cell has rearranged, moving an atom of K in K₃Sb by 1.4 Å, and another search could end elsewhere."]}, "run_times": ["structure search with the learned potential PET-MAD and D3 (240 atoms): 859 s on 16 vCPUs (AMD EPYC).", "r²SCAN+rVV10 potentials and edges of a bulk crystal in our DFT code, 2 runs (8 to 10 atoms): 6 to 9 s each on 16 vCPUs (AMD EPYC, Intel Xeon).", "HSE06 band edges of a bulk crystal in our DFT code, 2 runs (8 to 10 atoms): 6 to 23 s each on 16 vCPUs (AMD EPYC, Intel Xeon).", "r²SCAN+rVV10 relaxation of a slab in our DFT code, 3 runs (60 to 240 atoms): 72 to 2,305 s each on 16 vCPUs (Intel Xeon).", "r²SCAN+rVV10 single point of a slab in our DFT code (240 atoms): 620 s on 60 vCPUs (Intel Xeon).", "r²SCAN+rVV10 single point of a slab in our DFT code, 2 runs (60 to 180 atoms): 156 to 480 s each on 16 vCPUs (Intel Xeon)."]}